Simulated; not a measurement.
{"material": "Fm-3m Th(111) on P3₁21 BaZnO₂(0001)", "family": "metals on semiconductors and insulators", "design": {"substrate": "BaZnO2", "film": "Th", "fit": 1}, "method": "One abrupt interface between two stoichiometric slabs in vacuum, at 0 K, with the film strained to the substrate. Indices are on the axes of each space group's standard setting. Each crystal was relaxed beforehand in r²SCAN+rVV10 in VASP. The learned potential PET-MAD ranked its faces and endings, and with D3 chose the arrangement, and but for magnetic metals and some other magnets set the film's thinning and inner displacements and each slab's far face, which DFT holds as they are. r²SCAN+rVV10 in our DFT code (PAW, 480 eV, dipole correction) relaxed up to 6 Å on each side of the interface, and the same atoms of each slab alone, for up to three pairs of endings. The values are those of the pair with the highest work of separation less the cost of its two cuts, which is the potential's less what the bare slabs gain in DFT. Band edges are those of the unstrained bulk crystals in HSE06, plus any spin–orbit shift from r²SCAN in VASP, lined up by the atoms' potentials in each slab's middle, and followed to the interface along any field there.", "check_against_measurements": {"summary": "The barriers were compared with published measurements on 249 pairs, whatever face was measured and with a pair's two barriers related by its measured gap, and were 0.45 eV off for electrons and 0.53 for holes (root mean square), with the largest misses on wide gaps. Their differences between two substrates under one metal beat predicting none, though for electrons only narrowly without the gaps of over 5 eV, but those between two metals on one substrate didn't: they were 0.44 eV off against 0.38, though 70% of those measured at 0.2 eV or more had the right sign. The works were compared with those of 62 pairs, mostly from liquid drops on ceramics or glass and then raised by 28% (the median by which the solid metals' calculated surface energies exceed their liquids' measured surface tensions), and were 0.76 J/m² too high on average, most of all on nitrides, SiC and diamond, and their differences were worse than predicting none (1.04 against 0.54 J/m²). The dipole is unchecked. Where two metals' barriers were calculated to differ by 0.65 eV or more, the measured difference was typically a third of that, so a ranking of metals is the calculation's, and may not hold in real contacts. The 25 electron barriers that were calculated at 0.6 eV or less, with 1.5 eV or more for holes, were 0.5 eV too low on average. About a fifth of the library was added after this comparison: most of its magnets, ordered alloys and semimetals, every crystal of over 24 atoms, and those with Pr, Nd or a noble gas. Eleven electron barriers with those metals, seven of them Cr's, were then 0.77 eV off, or 0.43 without Cr on BN, which was 2.2 eV too low. Three more were stopped unfinished.", "properties": {"electron barrier": {"bar": "missed, with an error in a change of substrate of 0.63 eV, against a bar of 0.40 and 1.31 for predicting no change", "least_change_taken_as_resolved": "0.65 eV"}, "hole barrier": {"bar": "missed, with an error in a change of substrate of 0.80 eV, against a bar of 0.40 and 1.71 for predicting no change", "least_change_taken_as_resolved": "0.8 eV"}}, "failed": {"a barrier's change between two metals on one substrate": "an error of 0.44 eV, against a bar of 0.40 and 0.38 for predicting no change", "work of separation": "an error in a change of 1.04 J/m², against a bar of 0.45 and 0.54 for predicting no change"}}, "known_limit": "Against measurements of liquid metals on crystals with a gap, this method's works of separation did worse than predicting no change. They are those of ideal, clean faces, and can be many times the measured ones, above all on diamond, SiC and nitrides.", "warnings": ["Nothing tests how far the two crystals would react in time, or whether this interface could be grown. Other faces, endings or oxygen contents can give very different values."], "caution": "Some of these results are doubtful; see the notes after them.", "substrate": {"formula": "BaZnO2", "space_group": "P3_121", "lattice_lengths_A": [5.863, 5.863, 6.701], "face": "(0001)", "cells_in_the_ending": 2, "outer_planes_before_relaxing": "O, Zn₂ at 0.8 Å, Ba₂O₂ at 1.8 Å, O₂ at 2.2 Å", "on_the_relaxed_bare_face": "each element's outermost atom lies at a depth of 0.0 Å for O, 0.2 Å for Zn and 0.7 Å for Ba", "hse06_gap_eV": 3.98, "r2scan_rvv10_gap_without_spin_orbit_coupling_eV": 2.82, "spin_orbit_coupling_included": true, "bare_ionisation_energy_eV": 5.79, "bare_electron_affinity_eV": 1.81}, "film": {"formula": "Th", "space_group": "Fm-3m", "lattice_lengths_A": [5.022, 5.022, 5.022], "face": "(111)", "cells_in_the_ending": 1, "outer_planes_before_relaxing": "Th, Th at 2.9 Å", "note": "The lattice lengths are the unstrained crystal's, and the bare levels the strained film's.", "bare_work_function_eV": 3.85}, "fit": "6 cells of Th(111) on 2 of BaZnO₂(0001), with [1-21] along [11-20], in 59.5 Å² and 96 atoms; the film is strained by −4.7% and −4.7% in the plane and +2.8% along its normal", "values": {"electron_barrier_eV": 0.39, "hole_barrier_eV": 3.59, "work_of_separation_J_per_m2": 2.62, "shortest_distance_across_A": 2.15, "interface_dipole_eV": 1.65}, "standard_errors": {}, "definitions": {"electron_barrier_eV": "The substrate's conduction edge less the Fermi level.", "hole_barrier_eV": "The Fermi level less the substrate's valence edge.", "work_of_separation_J_per_m2": "The energy to part the interface into two relaxed slabs, with the film still strained.", "shortest_distance_across_A": "The shortest distance between an atom of the substrate and one of the film.", "interface_dipole_eV": "How far joining raises the film's levels against the substrate's, from where a common vacuum level puts them."}, "search": ["the learned potential PET-MAD, with D3's dispersion, relaxed 48 placings of 3 pairs of endings, and has a work of separation of 2.67 J/m² for this one", "BaZnO₂(0001) is made neutral by a partly filled outer plane, and ends, before relaxing and in 2 cells of its face, in O, Zn₂ at 0.8 Å, Ba₂O₂ at 1.8 Å, O₂ at 2.2 Å"], "other_endings": ["in the same DFT with BaZnO₂ ending in BaO₂, Zn₂ at 1.1 Å, Ba₂O₂ at 2.1 Å, O₂ at 2.5 Å, which ranks 0.54 J/m² behind: electron barrier 0.45 eV, hole barrier 3.53 eV, dipole +2.04 eV and work of separation 2.00 J/m², with a bare ionisation energy of 5.34 eV for BaZnO₂ and Th–O nearest across (its joined cell's furthest atom, of Th, moved 3.23 Å; less sure, for a rearranged joined cell, a rearranged bare slab, the start of a reaction or of mixing and a slab that may have changed form)", "in the same DFT with BaZnO₂ ending in Ba₂O, O₂ at 0.6 Å, Zn₂ at 1.4 Å, Ba₂O₂ at 2.4 Å, which ranks 1.07 J/m² behind: electron barrier 0.57 eV, hole barrier 3.41 eV, dipole +2.90 eV and work of separation 1.55 J/m², with a bare ionisation energy of 4.35 eV for BaZnO₂ and Th–O nearest across (its joined cell's furthest atom, of Zn, moved 1.34 Å; less sure, for a rearranged joined cell, a rearranged bare slab and the start of a reaction or of mixing)"], "bonding": "shortest distance across 2.15 Å (Th–O, the film's atom first); contacts within 1.17 times their covalent radii and 0.7 Å of both atoms' shortest: Th–O 8.4 per nm² at 2.15–2.38 Å, Th–Zn 3.4 per nm² at 2.95–2.96 Å", "structure": {"cell_A": [[5.863, 0.0, 0.0], [0.0, 10.155, 0.0], [0.0, 0.0, 44.8]], "symbols": "O Ba Ba O O Zn Zn O O Ba Ba O O Zn Zn O O Ba Ba O O Zn Zn O O Ba Ba O O Zn Zn O O Ba Ba O O Zn Zn O O Ba Ba O O Zn Zn O O Ba Ba O O Zn Zn O O Ba Ba O O Zn Zn O O Ba Ba O O Zn Zn O Th Th Th Th Th Th Th Th Th Th Th Th Th Th Th Th Th Th Th Th Th Th Th Th", "substrate_atoms": 72, "positions_from_the_learned_potential_A": [[0.48, 2.33, 7.13], [1.73, 0.1, 7.29], [5.31, 4.64, 7.06], [3.47, 3.7, 8.13], [0.63, 8.07, 7.67], [4.93, 8.24, 8.6], [1.76, 3.04, 8.39], [3.65, 9.53, 8.98], [0.68, 4.42, 9.28], [4.81, 1.91, 9.43], [1.96, 6.72, 9.51], [1.62, 1.46, 9.71], [4.55, 6.75, 9.81], [2.48, 10.13, 10.56], [5.26, 5.14, 10.6], [1.67, 8.64, 11.44], [4.51, 3.64, 11.53], [4.89, 8.45, 11.82], [1.89, 3.33, 11.68], [3.77, 0.65, 11.95], [0.81, 5.74, 11.98], [4.65, 2.1, 12.83], [1.72, 7.18, 12.83], [3.44, 7.22, 13.67], [0.51, 2.15, 13.67], [2.03, 0.0, 13.95], [4.96, 5.08, 13.95], [3.44, 2.93, 14.23], [0.51, 8.01, 14.23], [4.65, 8.05, 15.07], [1.72, 2.97, 15.07], [3.75, 9.52, 15.9], [0.82, 4.44, 15.9], [4.85, 1.76, 16.18], [1.92, 6.83, 16.18], [1.6, 1.51, 16.46], [4.54, 6.59, 16.46], [2.43, 0.0, 17.3], [5.36, 5.08, 17.3], [1.6, 8.64, 18.14], [4.54, 3.56, 18.14], [4.85, 8.4, 18.42], [1.92, 3.32, 18.42], [3.75, 0.63, 18.69], [0.82, 5.71, 18.69], [4.65, 2.1, 19.53], [1.72, 7.18, 19.53], [3.44, 7.22, 20.37], [0.51, 2.15, 20.37], [2.03, 0.0, 20.65], [4.96, 5.08, 20.65], [3.44, 2.93, 20.93], [0.51, 8.01, 20.93], [4.64, 8.02, 21.76], [1.71, 3.01, 21.71], [3.67, 9.36, 22.78], [0.96, 4.49, 22.65], [4.9, 1.58, 22.83], [1.88, 6.91, 22.89], [1.66, 1.55, 23.11], [4.53, 6.49, 23.13], [2.26, 0.02, 24.04], [5.4, 5.01, 23.96], [1.2, 8.74, 24.67], [4.68, 3.39, 24.65], [4.6, 8.2, 25.07], [2.16, 3.35, 24.93], [3.47, 0.61, 25.53], [0.74, 5.73, 25.44], [5.15, 3.0, 26.49], [1.48, 8.71, 26.61], [4.06, 5.93, 27.6], [2.41, 7.62, 37.74], [3.37, 5.89, 34.91], [4.3, 4.21, 32.23], [3.39, 4.08, 29.05], [2.41, 0.85, 37.74], [3.37, 9.28, 34.91], [4.28, 7.6, 32.21], [3.28, 7.66, 29.03], [5.34, 9.31, 37.74], [0.43, 7.58, 34.91], [1.26, 5.89, 31.27], [0.41, 5.82, 27.54], [2.41, 4.23, 37.74], [3.37, 2.51, 34.91], [4.13, 0.85, 31.36], [3.48, 0.73, 27.65], [5.34, 2.54, 37.74], [0.43, 0.81, 34.91], [1.36, 9.28, 32.27], [0.33, 9.22, 29.27], [5.34, 5.92, 37.74], [0.43, 4.2, 34.91], [1.35, 2.52, 32.23], [0.54, 2.49, 29.11]], "relaxed_positions_A": [[0.48, 2.33, 7.13], [1.73, 0.1, 7.29], [5.31, 4.64, 7.06], [3.47, 3.7, 8.13], [0.63, 8.07, 7.67], [4.93, 8.24, 8.6], [1.76, 3.04, 8.39], [3.65, 9.53, 8.98], [0.68, 4.42, 9.28], [4.81, 1.91, 9.43], [1.96, 6.72, 9.51], [1.62, 1.46, 9.71], [4.55, 6.75, 9.81], [2.48, 10.13, 10.56], [5.26, 5.14, 10.6], [1.67, 8.64, 11.44], [4.51, 3.64, 11.53], [4.89, 8.45, 11.82], [1.89, 3.33, 11.68], [3.77, 0.65, 11.95], [0.81, 5.74, 11.98], [4.65, 2.1, 12.83], [1.72, 7.18, 12.83], [3.44, 7.22, 13.67], [0.51, 2.15, 13.67], [2.03, 0.0, 13.95], [4.96, 5.08, 13.95], [3.44, 2.93, 14.23], [0.51, 8.01, 14.23], [4.65, 8.05, 15.07], [1.72, 2.97, 15.07], [3.75, 9.52, 15.9], [0.82, 4.44, 15.9], [4.85, 1.76, 16.18], [1.92, 6.83, 16.18], [1.6, 1.51, 16.46], [4.54, 6.59, 16.46], [2.43, 0.0, 17.3], [5.36, 5.08, 17.3], [1.6, 8.64, 18.14], [4.54, 3.56, 18.14], [4.85, 8.4, 18.42], [1.92, 3.32, 18.42], [3.75, 0.63, 18.69], [0.82, 5.71, 18.69], [4.65, 2.1, 19.53], [1.72, 7.18, 19.53], [3.44, 7.22, 20.37], [0.51, 2.15, 20.37], [2.03, 0.0, 20.65], [4.96, 5.08, 20.65], [3.44, 2.93, 20.93], [0.51, 8.01, 20.93], [4.64, 8.03, 21.76], [1.71, 3.0, 21.72], [3.69, 9.42, 22.71], [0.89, 4.48, 22.61], [4.88, 1.63, 22.88], [1.88, 6.87, 22.9], [1.64, 1.54, 23.09], [4.53, 6.52, 23.12], [2.28, 0.03, 24.04], [5.37, 5.04, 23.99], [1.3, 8.69, 24.65], [4.63, 3.44, 24.68], [4.66, 8.29, 25.03], [2.09, 3.34, 24.95], [3.49, 0.65, 25.5], [0.7, 5.72, 25.47], [5.08, 2.99, 26.5], [1.56, 8.64, 26.58], [3.98, 5.86, 27.75], [2.61, 7.71, 37.85], [3.57, 5.98, 35.03], [4.48, 4.27, 32.14], [3.33, 3.99, 29.07], [2.61, 0.94, 37.85], [3.57, 9.37, 35.03], [4.5, 7.68, 32.15], [3.32, 7.65, 29.06], [5.55, 9.4, 37.85], [0.64, 7.68, 35.03], [1.34, 5.94, 31.37], [0.37, 5.81, 27.59], [2.61, 4.32, 37.85], [3.57, 2.6, 35.03], [4.2, 0.89, 31.39], [3.45, 0.71, 27.65], [5.55, 2.63, 37.85], [0.64, 0.91, 35.03], [1.51, 9.35, 32.25], [0.4, 9.14, 29.24], [5.55, 6.02, 37.85], [0.64, 4.29, 35.03], [1.55, 2.6, 32.21], [0.47, 2.49, 29.13]], "largest_force_eV_per_A": 0.073}, "notes_on_the_results": {"warnings": ["The slab of BaZnO₂ carries a field, by which its levels are put 0.27 eV lower at the interface than in its middle. The values are less sure for that.", "BaZnO₂'s bare levels, and so the dipole, are those of its partly filled plane, and may be far from a real surface's. So may the line-up, where the crystals hardly bond.", "The joined cell has rearranged, moving an atom of O in BaZnO₂ by 1.6 Å and an atom of Th in Th by 1.8 Å, and another search could end elsewhere.", "The crystals have begun to react or mix, and the values include that. These atoms have lost at least half of their shortest bonds to their own crystal, and are bonded to the other: 3 O of BaZnO₂ (from Zn to Th) and 2 Zn of BaZnO₂ (from O to Th).", "Alone, the slab of BaZnO₂ has rearranged, moving an atom of O by 2.4 Å. Its bare levels are that slab's, and the work is measured against it.", "Alone, the slab of Th has rearranged, moving an atom of Th by 1.9 Å. Its bare levels are that slab's, and the work is measured against it.", "In the joined cell, through much of the slab of Th, some distances between neighbours have changed by about 0.6 Å beyond any strain, so it may no longer have the structure that is named."]}, "run_times": ["structure search with the learned potential PET-MAD and D3 (96 atoms): 243 s on 16 vCPUs (AMD EPYC).", "r²SCAN+rVV10 potentials and edges of a bulk crystal in our DFT code (12 atoms): 10 s on 16 vCPUs (Intel Xeon).", "HSE06 band edges of a bulk crystal in our DFT code (12 atoms): 13 s on 16 vCPUs (AMD EPYC).", "r²SCAN+rVV10 relaxation of a slab in our DFT code, 2 runs (96 atoms): 1,272 to 2,959 s each on 16 vCPUs (Intel Xeon).", "r²SCAN+rVV10 single point of a slab in our DFT code, 3 runs (24 to 96 atoms): 131 to 2,271 s each on 16 vCPUs (Intel Xeon).", "r²SCAN+rVV10 relaxation of a slab in our DFT code, 6 runs (72 to 96 atoms): 95 to 2,335 s each on 16 vCPUs (Intel Xeon).", "r²SCAN+rVV10 single point of a slab in our DFT code, 4 runs (72 to 96 atoms): 186 to 279 s each on 16 vCPUs (Intel Xeon).", "r²SCAN+rVV10 relaxation of a slab in our DFT code (24 atoms): 371 s on 16 vCPUs (Intel Xeon)."]}